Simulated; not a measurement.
{"formula": "Fr2TlYI6", "space_group": "Fm-3m", "property": "Bader charges", "method": {"name": "r²SCAN+rVV10, with Bader's analysis of the density", "program": "our DFT code", "known_error": "In our tests on over 100 crystals, our DFT code's and VASP's mean charges of an element differed by 0.01 e in the median, and by about 0.3 e at most, in perchlorates, where our DFT code's match a calculation with all the electrons."}, "notes": ["A Bader charge is not an oxidation state: in a salt it's usually smaller, and in an alloy it also counts how the atoms share the space.", "Our own script averages the atoms' charges, and gives any maximum of the density on a bond between two like atoms of a non-metal or metalloid to those atoms.", "The values leave out spin–orbit coupling.", "The remaining notes are on the crystal's structure and ground state.", "Nearly all the compounds of Fr from which the hull is built are copies of like elements' compounds, so a missing competing phase is likelier than usual.", "The gap of a halide in r²SCAN+rVV10 is typically 25 to 35% too narrow, by our tests.", "With spin–orbit coupling a gap in r²SCAN+rVV10 is usually too narrow, so it needn't be nearer the real one than the gap without."], "values": {"mean_charges_e": {"Fr": 0.88, "Tl": 0.59, "Y": 1.96, "I": -0.72}, "mean_basin_volumes_Å3": {"Fr": 52.3, "Tl": 29.7, "Y": 15.6, "I": 56.4}}, "structure": {"cell": {"a": 12.57}, "sites": [["Fr", "8c", 0.25, 0.25, 0.25], ["Tl", "4a", 0, 0, 0], ["Y", "4b", 0.5, 0.5, 0.5], ["I", "24e", 0.2616, 0, 0]], "relaxed_in": "r²SCAN+rVV10", "starting_structure": "a guess, made by putting other elements into another crystal's structure, with its cell estimated from like compounds, by learned potentials and a fit to DFT's volumes"}, "ground_state": {"method": "r²SCAN+rVV10", "program": "our DFT code", "energy_above_hull_meV_per_atom": 41, "magnetic_order": "none"}, "run_times": {"this_property": ["Our DFT code, r²SCAN+rVV10 single point with Bader charges (10 atoms, 5×5×5 k-mesh): 58 s on 4 vCPUs (Intel Xeon)."]}}